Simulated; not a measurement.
{"series": "Covers on the 1.21 nm (110) film of NiAl (CsCl type)", "what_changes": "the element on its upper face, at 8.6 atoms per nm²", "about": "These values are gathered from the members' own records, and the series may have further members that aren't given here. A pair of members is compared in the methods that have both. The methods disagree on it if two put it in opposite orders, each by more than any stated margin, and it's otherwise too close to tell if one is within that margin. Signs are counted likewise. A percentage is null where the mean size is within the margin. Agreement between methods doesn't show that they're right.", "quantities": [{"quantity": "the change in the ballistic conductance along [001], in % of the bare film's", "methods_and_checks": ["Plane-wave DFT in VASP, for perfect, free-standing cuts through the crystal, relaxed in r²SCAN, and scaled to each other method's lattice. The cover has one atom in each repeat of the bare film, or 8.6 per nm². It's perfectly ordered, so it changes the bands but scatters nothing. Its atoms lie 2.9 Å apart, in rows that are 4.0 Å apart and run at 0° to [001] and 90° to [1-10]. Sizes are nominal. The ballistic conductance counts the open channels at 300 K, and isn't a resistivity. It hasn't been checked against measurements."], "members": [{"member": "Cl", "note": "Cl atoms this close in their rows probably repel one another, so they bind more weakly than in a sparser cover, and their overlap may be much of the change in conductance.", "r²SCAN": -13.0, "PBEsol": -11.0, "RPBE": -11.0}, {"member": "F", "r²SCAN": -14.0, "PBEsol": -11.0, "RPBE": -11.0}, {"member": "H", "r²SCAN": -25.0, "PBEsol": -24.0, "RPBE": -24.0}, {"member": "N", "note": "In r²SCAN the cover is unstable to its molecules at this coverage.", "r²SCAN": -25.0, "PBEsol": -22.0, "RPBE": -22.0}, {"member": "O", "r²SCAN": -25.0, "PBEsol": -24.0, "RPBE": -25.0}], "agreement": {"margin": 3.0, "all methods": {"on_each_member's_sign": {"agree": 5, "disagree": 0}, "on_each_pair's_order": {"agree": 6, "disagree": 0, "too_close_to_tell": 4}}, "PBEsol against r²SCAN": {"on_each_member's_sign": {"agree": 5, "disagree": 0}, "on_each_pair's_order": {"agree": 6, "disagree": 0, "too_close_to_tell": 4}, "mean_difference": 2.0, "mean_absolute_difference_as_percent_of_the_mean_size": 9.8, "mean_absolute_difference_in_changes_between_members_as_percent_of_their_mean_size": 17.1}, "RPBE against r²SCAN": {"on_each_member's_sign": {"agree": 5, "disagree": 0}, "on_each_pair's_order": {"agree": 6, "disagree": 0, "too_close_to_tell": 4}, "mean_difference": 1.8, "mean_absolute_difference_as_percent_of_the_mean_size": 8.8, "mean_absolute_difference_in_changes_between_members_as_percent_of_their_mean_size": 22.9}}}, {"quantity": "the change in the ballistic conductance along [1-10], in % of the bare film's", "methods_and_checks": ["Plane-wave DFT in VASP, for perfect, free-standing cuts through the crystal, relaxed in r²SCAN, and scaled to each other method's lattice. The cover has one atom in each repeat of the bare film, or 8.6 per nm². It's perfectly ordered, so it changes the bands but scatters nothing. Its atoms lie 2.9 Å apart, in rows that are 4.0 Å apart and run at 0° to [001] and 90° to [1-10]. Sizes are nominal. The ballistic conductance counts the open channels at 300 K, and isn't a resistivity. It hasn't been checked against measurements."], "members": [{"member": "Cl", "note": "Cl atoms this close in their rows probably repel one another, so they bind more weakly than in a sparser cover, and their overlap may be much of the change in conductance.", "r²SCAN": -24.0, "PBEsol": -24.0, "RPBE": -23.0}, {"member": "F", "r²SCAN": 2.0, "PBEsol": 2.0, "RPBE": 2.0}, {"member": "H", "r²SCAN": -20.0, "PBEsol": -18.0, "RPBE": -19.0}, {"member": "N", "note": "In r²SCAN the cover is unstable to its molecules at this coverage.", "r²SCAN": -41.0, "PBEsol": -41.0, "RPBE": -41.0}, {"member": "O", "r²SCAN": -43.0, "PBEsol": -44.0, "RPBE": -45.0}], "agreement": {"margin": 3.0, "all methods": {"on_each_member's_sign": {"agree": 4, "disagree": 0, "too_close_to_tell": 1}, "on_each_pair's_order": {"agree": 9, "disagree": 0, "too_close_to_tell": 1}}, "PBEsol against r²SCAN": {"on_each_member's_sign": {"agree": 4, "disagree": 0, "too_close_to_tell": 1}, "on_each_pair's_order": {"agree": 9, "disagree": 0, "too_close_to_tell": 1}, "mean_difference": 0.2, "mean_absolute_difference_as_percent_of_the_mean_size": 2.3, "mean_absolute_difference_in_changes_between_members_as_percent_of_their_mean_size": 5.4}, "RPBE against r²SCAN": {"on_each_member's_sign": {"agree": 4, "disagree": 0, "too_close_to_tell": 1}, "on_each_pair's_order": {"agree": 9, "disagree": 0, "too_close_to_tell": 1}, "mean_difference": 0.0, "mean_absolute_difference_as_percent_of_the_mean_size": 3.1, "mean_absolute_difference_in_changes_between_members_as_percent_of_their_mean_size": 6.3}}}]}